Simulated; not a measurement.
{"material": "amorphous Si₉₅Sc₅ oxynitride with 33% N", "family": "silicate, aluminate and oxynitride glasses", "design": {"Al": 0, "Mg": 0, "Sr": 0, "La": 0, "Y": 0, "Sc": 5, "Ta": 0, "Ti": 0, "nitrogen": 33}, "nominal_atomic_percent": {"Si": 35.25, "Sc": 1.85, "O": 42.14, "N": 20.76}, "method": "One small cell of this glass, which a learned potential quenched from the melt. r²SCAN in the DFT code relaxed the atoms without spin, in a cell whose volume the potential had set, and HSE06 was run on the result. A gap lies between a cell's highest filled and lowest empty levels at Γ, so tail and defect states count. The formation energy is from the elements' crystals and O₂ and N₂ molecules, with no correction. The quench is many orders of magnitude faster than any real melt's, and the glass has no hydrogen or pores, so a deposited film may be denser or lighter. This composition may crystallise, unmix or lose nitrogen when it is really melted.", "check_against_measurements": "None of these values has been checked against measurements.", "atoms_in_the_cell": {"N": 16, "O": 33, "Sc": 2, "Si": 27}, "shows_crystalline_order": false, "formation_energy_ev_per_atom": -2.248, "r2scan_gap_ev": 3.918, "hse06_gap_ev": 4.99, "relaxation": {"converged": true, "steps": 5, "energy_change_ev": -0.118, "largest_force_left_ev_per_angstrom": 0.039}, "structure_from_the_learned_potential": {"cubic_cell_side_angstrom": 10.005, "positions_angstrom": {"N": [[9.898, 8.345, 9.85], [2.265, 6.93, 7.477], [3.956, 7.141, 5.093], [1.028, 2.599, 0.381], [7.481, 8.831, 8.17], [9.431, 6.587, 7.604], [0.621, 7.726, 2.148], [6.162, 7.463, 3.328], [1.568, 2.918, 3.143], [3.238, 0.978, 4.169], [1.441, 4.139, 7.876], [7.982, 1.38, 6.185], [9.131, 2.676, 8.232], [8.859, 3.383, 2.463], [7.355, 9.206, 5.311], [7.871, 1.499, 0.574]], "O": [[0.913, 5.888, 9.732], [2.263, 9.2, 5.977], [9.939, 0.447, 1.885], [2.898, 1.041, 1.622], [0.074, 9.364, 7.413], [2.686, 7.602, 0.151], [0.315, 5.292, 3.637], [1.262, 7.442, 4.741], [7.847, 4.125, 0.069], [7.17, 6.577, 5.846], [2.659, 3.308, 5.629], [9.973, 0.123, 4.658], [5.457, 0.477, 2.384], [7.972, 1.098, 3.34], [6.427, 2.584, 8.479], [4.738, 7.842, 8.374], [8.758, 7.401, 3.987], [4.246, 3.532, 3.719], [3.598, 8.69, 2.876], [9.697, 3.172, 5.193], [4.981, 0.688, 9.563], [7.973, 8.728, 1.758], [2.612, 9.471, 8.438], [1.565, 1.556, 7.254], [3.884, 2.573, 7.866], [7.943, 4.321, 6.671], [4.115, 5.979, 2.526], [5.542, 0.548, 7.076], [6.2, 7.725, 0.451], [6.853, 6.194, 8.35], [7.93, 6.029, 1.774], [3.477, 3.663, 1.295], [6.087, 4.219, 2.022]], "Sc": [[1.65, 9.593, 3.981], [6.373, 0.095, 0.753]], "Si": [[7.895, 5.868, 7.113], [2.949, 2.64, 4.188], [2.489, 2.938, 7.156], [8.715, 2.883, 6.525], [7.046, 10.003, 6.795], [7.8, 2.668, 9.35], [0.213, 6.878, 3.616], [0.1, 3.679, 3.657], [9.207, 8.268, 8.259], [2.219, 2.569, 1.517], [3.149, 7.944, 8.627], [1.589, 9.933, 7.285], [1.13, 7.29, 0.519], [4.49, 4.385, 2.369], [7.279, 7.651, 4.659], [8.743, 1.673, 2.013], [9.557, 8.947, 1.404], [4.412, 7.304, 3.52], [6.289, 7.646, 8.772], [7.675, 4.406, 1.651], [0.576, 3.101, 8.95], [7.02, 7.364, 1.867], [5.136, 1.607, 8.271], [3.923, 0.362, 2.743], [2.561, 7.504, 5.829], [1.016, 5.85, 8.063], [8.407, 0.478, 4.766]]}}, "structure_relaxed_by_dft": {"cubic_cell_side_angstrom": 10.005, "positions_angstrom": {"N": [[9.902, 8.331, 9.845], [2.251, 6.935, 7.496], [3.954, 7.127, 5.098], [1.062, 2.602, 0.354], [7.487, 8.814, 8.143], [9.426, 6.583, 7.603], [0.614, 7.699, 2.136], [6.164, 7.471, 3.317], [1.59, 2.954, 3.125], [3.218, 0.991, 4.19], [1.439, 4.128, 7.863], [7.993, 1.382, 6.19], [9.123, 2.689, 8.229], [8.866, 3.369, 2.448], [7.346, 9.222, 5.288], [7.832, 1.504, 0.578]], "O": [[0.901, 5.849, 9.728], [2.271, 9.181, 6.008], [9.922, 0.439, 1.886], [2.952, 1.091, 1.62], [0.078, 9.378, 7.44], [2.679, 7.573, 0.166], [0.297, 5.285, 3.649], [1.258, 7.416, 4.75], [7.843, 4.121, 0.06], [7.148, 6.606, 5.852], [2.652, 3.35, 5.621], [9.967, 0.14, 4.652], [5.459, 0.502, 2.445], [7.952, 1.108, 3.337], [6.445, 2.573, 8.439], [4.74, 7.859, 8.394], [8.75, 7.398, 3.99], [4.247, 3.521, 3.695], [3.586, 8.711, 2.891], [9.685, 3.168, 5.18], [5.009, 0.722, 9.586], [7.984, 8.707, 1.751], [2.605, 9.467, 8.475], [1.58, 1.552, 7.243], [3.893, 2.552, 7.855], [7.94, 4.337, 6.654], [4.119, 5.988, 2.54], [5.548, 0.531, 7.077], [6.21, 7.706, 0.455], [6.842, 6.183, 8.347], [7.951, 6.009, 1.759], [3.486, 3.706, 1.265], [6.09, 4.229, 2.018]], "Sc": [[1.667, 9.602, 4.025], [6.337, 0.106, 0.818]], "Si": [[7.882, 5.879, 7.102], [2.951, 2.658, 4.19], [2.5, 2.941, 7.137], [8.708, 2.896, 6.514], [7.05, 10.003, 6.781], [7.783, 2.663, 9.347], [0.212, 6.868, 3.623], [0.106, 3.668, 3.635], [9.21, 8.266, 8.255], [2.249, 2.599, 1.499], [3.144, 7.937, 8.654], [1.596, 9.932, 7.306], [1.113, 7.256, 0.508], [4.494, 4.397, 2.359], [7.277, 7.665, 4.653], [8.72, 1.662, 2.005], [9.564, 8.935, 1.404], [4.405, 7.309, 3.525], [6.294, 7.635, 8.782], [7.673, 4.39, 1.645], [0.575, 3.077, 8.934], [7.039, 7.339, 1.86], [5.151, 1.597, 8.264], [3.919, 0.379, 2.767], [2.558, 7.483, 5.833], [1.013, 5.829, 8.064], [8.398, 0.492, 4.758]]}}, "run_times": ["a learned potential's quench at 7 K/ps in LAMMPS, 4 melts to a run, 4 runs (396 to 399 atoms): 4,811 to 4,943 s each on 4 vCPUs (AMD EPYC).", "a learned potential's quench of 6 small cells in LAMMPS (81 atoms): 201 s on 4 vCPUs (Intel Xeon).", "r²SCAN relaxation, 6 runs (78 to 81 atoms): 22 to 87 s each on 16 vCPUs (AMD EPYC, Intel Xeon).", "r²SCAN single point, 6 runs (78 to 81 atoms): 6 to 14 s each on 16 vCPUs (AMD EPYC, Intel Xeon).", "HSE06 single point, 6 runs (78 to 81 atoms): 13 to 37 s each on 16 vCPUs (AMD EPYC, Intel Xeon)."]}